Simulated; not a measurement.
{"formula": "ScB12H12", "space_group": "C2/c", "property": "band gap", "method": {"name": "HSE06, without phonons or spin–orbit coupling", "program": "dft", "known_error": "We have no test on such magnets, and in our tests on 44 magnetic insulators of 3d metals HSE06 missed the measured gap by 0.7 eV on average."}, "notes": ["HSE06's band edges were sought on its k-mesh, at points where the ground state's bands lie at or near their edges, and where its own levels pointed to a narrower gap. So a place that symmetry doesn't fix is usually taken from those bands, and is only rough.", "Coordinates of k are in the reciprocal axes of the conventional cell.", "The remaining notes are on the crystal's structure and ground state.", "r²SCAN can choose the wrong magnetic order, or give one to a crystal that really has none."], "structure": {"cell": {"a": 6.516, "b": 12.027, "c": 12.059, "beta": 92.03}, "sites": [["Sc", "4e", 0, 0.1793, 0.25], ["B", "8f", 0.042, 0.1545, 0.8908], ["B", "8f", 0.0882, 0.0358, 0.807], ["B", "8f", 0.0901, 0.2739, 0.8073], ["B", "8f", 0.1636, 0.2276, 0.6748], ["B", "8f", 0.1667, 0.0809, 0.6732], ["B", "8f", 0.2438, 0.1547, 0.7962], ["H", "8f", 0.0746, 0.1548, -0.0117], ["H", "8f", 0.0822, 0.3419, 0.1672], ["H", "8f", 0.154, 0.0481, 0.3506], ["H", "8f", 0.1629, 0.3571, 0.8467], ["H", "8f", 0.2149, 0.2224, 0.3812], ["H", "8f", 0.2146, 0.4688, 0.3801]], "relaxed_in": "r²SCAN", "starting_structure": "a guess, made by putting other elements into another crystal's structure, and relaxing or resizing it with learned potentials"}, "values": {"band_gap_eV": 2.38, "gap_type": "indirect, but nearly direct", "valence_top_at": "near k = (0.57, 0, −0.01)", "conduction_bottom_at": "near k = (0.33, 0, 0)", "least_direct_gap_eV": 2.4, "least_direct_gap_at": "near k = (0.57, 0, −0.01)", "sizes_of_the_largest_moments_within_atomic_spheres_μB": {"Sc": 0.53}}, "ground_state": {"method": "r²SCAN", "program": "dft", "energy_above_hull_meV_per_atom": 0, "band_gap_eV": 1.04, "magnetic_order": "antiferromagnetic"}, "notes_on_the_results": {"notes": ["At their nearest, the two edges' k-points lie 0.22 Å⁻¹ apart."]}, "run_times": {"this_property": ["HSE06 single point with band energies (50 atoms, 24 k-points, bands at 5 k-points, spin-polarised): 1.9 min on 16 vCPUs (AMD EPYC)."]}}